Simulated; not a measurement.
{"reaction": "W(OH)F5 + H2O → W(OH)2F4 + HF", "what": "Protolysis in the gas: the OH of H2O takes the place of F on W, and that leaves with its H.", "about": "One reaction of two uncharged molecules in the gas. The first is a precursor for atomic layer or chemical vapour deposition, a fragment of one or the product of its earlier exchanges, and the other a co-reactant, etchant, by-product or radical that it may meet. Such reactions run where doses overlap, and are only analogues of those on a surface. The reaction was listed by rule, so the same pair may react faster in another way, and its molecules may never have been made. Each is taken as a monomer, though some, such as BH3 and many of Al's, dimerise. Formulas show which atoms are joined, and no multiple bonds.", "method": {"program": "PySCF 2.15.1, in Gaussian basis sets with density fitting. Elements beyond Kr have scalar-relativistic core potentials, and lighter ones no relativity.", "search": "The learned potential OrbMol-v2 searched each molecule's shapes, conformers and spins. It sought the path from random guesses with the bonds half made, and by drawing the free molecules together, and followed each saddle down on both sides. Isomers of one complex are taken to interconvert freely.", "structures": "The lowest few forms of each molecule and the lowest path's saddles were relaxed in ωB97X-D3(BJ), in def2-TZVP with def2-SVP on C and H. So were that path's intermediates, and the reactants' complex and the deepest one where the potential binds them by over 34 kJ/mol, in one whole spin. That functional also gave the harmonic vibrations (by finite differences), the dipoles, the Mayer bond orders and the Hirshfeld charges, whose free atoms are spherical, spin-restricted Hartree–Fock ones.", "energies": "Single points on those structures in def2-TZVPD, with no counterpoise correction. ωB97M-V is the main method, and each molecule has the spin that is lowest in it. Open shells are unrestricted, and so is a singlet saddle, pair's complex or molecule with a partly filled d shell, where ωB97X-D3(BJ) finds that lower. Those states were tested for stability only in that functional, from which the others start. The d⁰ molecules of Cr, Ru and Os were tested too, unless a doubt says otherwise, but are taken as open shells only where all four functionals prefer that by 8 kJ/mol or more, since exact exchange favours it. Other singlet molecules are restricted and untested. r²SCAN has no exact exchange, and usually puts barriers too low. Spin–orbit coupling is left out, but for the levels of free O, OH and halogen atoms, which are from separate first-order PBE0 runs in our DFT code.", "CCSD(T)": "On restricted Hartree–Fock orbitals with a frozen core, in def2-TZVPP, plus MP2's change on going to def2-QZVPP. It isn't extrapolated to a complete basis. Transition metals' outer s and p shells, and the d shells of Ga to Br and In to I, are correlated in these valence bases with no counterpoise correction, which overbinds their saddles and complexes (by up to 26 kJ/mol, or 39%, in a few tests in MP2).", "thermal_terms": "Ideal gases at 1 bar, of rigid rotors with unscaled harmonic vibrations, each in one conformer. The entropy of modes under about 100 cm⁻¹ is damped by Grimme's formula. All the methods share these terms.", "rates": "Transition-state theory from the free reactants over each saddle, with Eckart's tunnelling. That is in series with their meeting, as hard spheres 5 Å across, and with the products' parting, by detailed balance with such a meeting (or for a single product, with its falling apart at kT/h). They're forward rates, in the limit of high pressure, with any complex in a steady state. An error of 10 kJ/mol changes one eightfold at 300 °C. The shared entropies' error can be tenfold too, and isn't in the spread."}, "known_errors": ["Against measurements on small molecules, ωB97M-V missed three of our five marks. Its reaction enthalpies are off by 7 kJ/mol on average (8%) in 27 cases with no transition metal, which passed, and by 20 (24%) in 14 with one, which missed. Its 16 rates of abstraction are off threefold on average, which passed. Its 12 other rates are off twentyfold, and their changes between like cases by 106%, which missed. The worst are its only two of transition metals: Ti(NMe2)4 with NH3 is ten million times too slow, for no known reason, and Fe(CO)4 with H2, which changes spin, 20,000 times too fast. Its 20 activation energies are off by 7 kJ/mol (42%), which missed. In that order CCSD(T), which lacks that Ti case, is off by 6%, 16%, elevenfold, eightfold and 21%. Four more cases have no calculated rate. Nearly all the rates are of silanes and germanes, and none is of Mo, W, Ru, Rh or Ir, nor of an exchange between centres, a silylation, an addition to an oxo or a transfer of O.", "In 47 random cases with a rate, most of them small, a separate search from other random starts gave one over ten times higher in 1 (2%), by 300,000 times, and over ten times lower in 2.", "DFT refines only the potential's lowest saddle for a stage, unless that fails. "], "molecules": {"W(OH)F5": {"spin": "singlet", "reacting_bonds": ["W–F 1.85 Å, order 1.04"], "charges_e": ["W +0.96"], "dipole_D": 3.61, "symmetry_number": 1}, "H2O": {"spin": "singlet", "reacting_bonds": ["H–O 0.96 Å, order 1.00"], "dipole_D": 2.05, "symmetry_number": 2}, "W(OH)2F4": {"spin": "singlet", "reacting_bonds": ["W–O 1.84 Å, order 1.26"], "charges_e": ["W +0.93"], "dipole_D": 3.25, "symmetry_number": 1}, "HF": {"spin": "singlet", "reacting_bonds": ["H–F 0.93 Å, order 0.97"], "dipole_D": 1.9, "symmetry_number": 1}}, "reaction_enthalpy_at_298_K_kJ_mol": {"ωB97M-V": 21.4, "PW6B95-D3(BJ)": 19.7, "PBE0-D3(BJ)": 19.1, "r²SCAN-D4": 24.1, "CCSD(T)": 16.1, "range": "8.0 kJ/mol, 40% of their mean size", "signs": "agree"}, "of_which_zero_point_kJ_mol": -1.2, "reaction_entropy_at_298_K_J_mol_K": -8.8, "ωB97M-V_reaction_free_energy_at_1_bar_kJ_mol": {"100 °C": 24.3, "200 °C": 24.5, "300 °C": 24.5, "400 °C": 24.3}, "paths": [{"whole_spin": "singlet", "tries": 264, "path": "The lowest found. A lower one may exist.", "stages": [{"saddle_between": "the reactants' complex and the products' complex, by descents in DFT", "imaginary_mode_cm-1": "400i", "enthalpy_over_the_free_reactants_at_298_K_kJ_mol": {"ωB97M-V": 58.9, "PW6B95-D3(BJ)": 61.2, "PBE0-D3(BJ)": 58.2, "r²SCAN-D4": 47.7, "CCSD(T)": 55.6, "range": "13.5 kJ/mol, 24% of their mean size", "signs": "agree"}, "of_which_zero_point_kJ_mol": 8.6, "entropy_at_298_K_J_mol_K": -178.0, "parting": ["W–F 2.24 Å, order 0.42", "H–O 1.27 Å, order 0.36"], "forming": ["W–O 2.04 Å, order 0.81", "H–F 1.08 Å, order 0.59"], "charge_on_the_first_reactants_atoms_e": -0.08, "structure_Å": "W 0.00 0.00 0.00; F -1.08 -0.59 -1.46; F -0.48 -1.33 1.17; F 2.07 -0.49 0.70; F 0.42 1.12 1.40; F 0.94 1.10 -1.14; O -1.57 1.00 0.16; H -2.25 0.80 -0.50; O 1.02 -1.53 -0.90; H 0.97 -1.58 -1.86; H 1.98 -1.16 -0.14"}], "lowest_complexes_found": [{"what": "the reactants' complex", "enthalpy_over_the_free_reactants_at_298_K_kJ_mol": {"ωB97M-V": -44.3, "PW6B95-D3(BJ)": -42.7, "PBE0-D3(BJ)": -47.5, "r²SCAN-D4": -48.3, "range": "5.6 kJ/mol, 12% of their mean size", "signs": "agree"}, "entropy_at_298_K_J_mol_K": -138.8, "parting": ["W–F 1.88 Å, order 0.93", "H–O 0.97 Å, order 0.97"], "forming": ["W–O 3.80 Å, order 0.03", "H–F 2.29 Å, order 0.00"], "other_bonds_between_the_two": ["H–O 1.61 Å, order 0.15"], "charge_on_the_first_reactants_atoms_e": -0.15}]}], "rates": {"°C": [100, 200, 300, 400], "log10_rate_constant_cm3_per_molecule_and_s": {"ωB97M-V": [-23.9, -21.9, -20.7, -19.7], "PW6B95-D3(BJ)": [-24.2, -22.2, -20.9, -19.9], "PBE0-D3(BJ)": [-23.8, -21.9, -20.6, -19.7], "r²SCAN-D4": [-22.3, -20.7, -19.6, -18.9], "CCSD(T)": [-23.4, -21.6, -20.4, -19.5], "range": [1.9, 1.5, 1.3, 1.0]}, "ωB97M-V_log10_chance_per_collision": [-14.6, -12.7, -11.5, -10.6], "ωB97M-V_limited_at_300_°C_by": "a saddle", "ωB97M-V_tunnelling_factor_at_the_highest_saddle": [1.1, 1.1, 1.0, 1.0]}, "run_times": ["search over shapes, conformers and spins, with the learned potential OrbMol-v2, 4 runs (2 to 9 atoms): 12 to 41 s each on 4 vCPUs (AMD EPYC, Intel Xeon).", "ωB97X-D3(BJ) relaxations and vibrations, and single points in four functionals, in PySCF, 2 runs (8 to 9 atoms): 607 to 1,074 s each on 8 vCPUs (Intel Xeon).", "ωB97X-D3(BJ) relaxations and vibrations, and single points in four functionals, in PySCF, 2 runs (2 to 3 atoms): 10 to 18 s each on 4 vCPUs (AMD EPYC).", "search for a reaction's path, with the learned potential OrbMol-v2, 2 runs (11 atoms): 193 to 724 s each on 16 vCPUs (AMD EPYC, Intel Xeon).", "ωB97X-D3(BJ) saddle search and vibrations, and single points in four functionals, in PySCF (11 atoms): 1,977 s on 8 vCPUs (AMD EPYC).", "ωB97X-D3(BJ) relaxation of a complex, its vibrations, and single points in four functionals, in PySCF (11 atoms): 978 s on 8 vCPUs (AMD EPYC).", "CCSD(T) in a triple-zeta basis, and MP2 in that and a quadruple-zeta one, in PySCF, 3 runs (8 to 11 atoms): 960 to 2,790 s each on 16 vCPUs (AMD EPYC, Intel Xeon).", "CCSD(T) in a triple-zeta basis, and MP2 in that and a quadruple-zeta one, in PySCF, 2 runs (2 to 3 atoms): 4 to 5 s each on 4 vCPUs (AMD EPYC)."]}